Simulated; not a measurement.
{"formula": "CePa4O10", "space_group": "I4/mmm", "property": "Bader charges", "method": {"name": "r²SCAN, with Bader's analysis of the density", "program": "our DFT code", "known_error": "In our tests on over 100 crystals, our DFT code's and VASP's mean charges of an element differed by 0.01 e in the median, and by about 0.3 e at most, in perchlorates, where our DFT code's match a calculation with all the electrons."}, "notes": ["Sites are numbered by element in the order of the structure's list, and are given only where an element's atoms differ by 0.05 e or more.", "A Bader charge is not an oxidation state: in a salt it's usually smaller, and in an alloy it also counts how the atoms share the space.", "Our own script averages the atoms' charges, and gives any maximum of the density on a bond between two like atoms of a non-metal or metalloid to those atoms.", "Electrons between the atoms, as in an electride, count as an atom's unless the density has a maximum there.", "The values leave out spin–orbit coupling.", "The remaining notes are on the crystal's structure and ground state.", "Few compounds of Pa have been made, so a missing competing phase is likelier than usual.", "r²SCAN leaves the 4f electron of trivalent Ce at the Fermi level, which can make an insulator a metal. A partly filled 4f shell has several states in r²SCAN, and a calculation can end in one that is up to 0.1 eV per atom above the lowest.", "r²SCAN can give a metal moments that are too large, or that the real one lacks, and can choose the wrong order."], "caution": "The crystal's structure or ground state is in some doubt; see the notes after the results.", "values": {"mean_charges_e": {"Ce": 2.16, "Pa": 2.77, "O": -1.32}, "charges_of_unlike_sites_e": {"Pa1": 2.72, "Pa2": 2.82}, "mean_basin_volumes_Å3": {"Ce": 16.6, "Pa": 16.0, "O": 12.3}}, "structure": {"cell": {"a": 3.853, "c": 27.444}, "sites": [["Ce", "2a", 0, 0, 0], ["Pa", "4e", 0, 0, 0.2004], ["Pa", "4e", 0, 0, 0.4004], ["O", "4d", 0, 0.5, 0.25], ["O", "8g", 0, 0.5, 0.0548], ["O", "8g", 0, 0.5, 0.1511]], "relaxed_in": "r²SCAN", "starting_structure": "a guess, made by putting other elements into another crystal's structure, and relaxing or resizing it with learned potentials"}, "ground_state": {"method": "r²SCAN", "program": "our DFT code", "energy_above_hull_meV_per_atom": 18, "magnetic_order": "antiferromagnetic", "kind_of_order_is_decided_in_this_method": false}, "notes_on_the_results": {"notes": ["The remaining notes are on the crystal's structure and ground state.", "The magnetic order is undecided, since the lowest states are too close to rank with confidence.", "In its magnetic order, a distortion shifts atoms by up to 0.01 Å, which is averaged out in the structure that is given.", "r²SCAN puts the filled 5f levels of protactinium too high and the empty ones too low, which can close a gap. Such salts are usually insulators, so the real crystal may well have a gap.", "Spin–orbit coupling takes the ground state's density of states at the Fermi level from 0.63 to 0.82 per eV per atom. So large a change may come from a sharp peak, and is then unreliable."]}, "run_times": {"this_property": ["Our DFT code, r²SCAN single point with Bader charges, with its SCF unconverged (30 atoms, 324 k-points, spin-polarised): 3.0 min on 16 vCPUs (AMD EPYC).", "Our DFT code, r²SCAN single point with Bader charges (30 atoms, 324 k-points, spin-polarised): 46 min on 32 vCPUs (Intel Xeon).", "Together these used 25 vCPU-hours."]}}